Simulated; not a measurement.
{"property": "segregation of a dopant, solute or vacancy to a planar fault", "host": "MoSi2", "host_structure": "C11b", "fault": "stacking fault on (1 1 0), with a shift of 1/4[1 -1 1]", "guest": "Sn on a site of Si", "series": ["Guests on sites of Si at the stacking fault on (1 1 0), with a shift of 1/4[1 -1 1] in C11b MoSi2"], "definition": "A segregation energy is that of the cell with the guest at a site, less that with it at the reference, 12.4 Å from the fault's middle. A negative one means that the fault binds the guest.", "method": "r²SCAN, with plane waves and PAW, in a fixed periodic cell of 132 sites, in which the faults lie 25 Å apart and the guest 9.0 Å from its images. The learned potential PET-MAD, which knows no charge, relaxed 15 starts, with the guest or its neighbours pushed off each site. r²SCAN relaxed every atom, from each ideal site, keeping each start's symmetry. The plane waves faded out smoothly about a cutoff of 450 eV, with Gaussian smearing of 0.2 eV, and energies are taken to zero width. It was relaxed on 3×3×1 k-points, and its energy is on 8×8×2. The DFT code's search for lower electronic states ran on each final structure, on the coarser mesh, and included magnetic ones. PBEsol and RPBE repeated the main sites as single points on r²SCAN's structures, at 300 and 300 eV. The structures were scaled by 0.998 for PBEsol and 1.010 for RPBE, which brings the pure host to that functional's own volume. There is no spin–orbit coupling, and no vibration or temperature. Neighbours are listed out to 3.14 Å, or to 1.22 times the nearest one's distance if that is more.", "known_errors": "These segregation energies haven't been checked against measurements. Wider or longer cells, or denser k-meshes, moved the energies of ten substitutional solutes in nonmagnetic elemental metals by 0.005 eV (5%) on average, and at most by 0.02. Larger cells weren't tried in compounds. A search with three times the starts and no symmetry changed one of 13 cases drawn at random, none of them an interstitial, by over 0.01 eV. That was Ni in TiN, by 0.06, which can leave its site in several directions. A metal's expansion is an estimate, corrected by the finer mesh's stress and a guessed stiffness, and can differ by 0.05 Å from its relaxed structure's.", "segregation_energy_on_the_site_nearest_the_fault's_middle_eV": {"r2SCAN": 0.158, "PBEsol": 0.14, "RPBE": 0.146}, "agreement": "The methods agree on the sign. They span 0.018, or 12% of their mean size.", "lowest_site_near_the_fault": {"height_ang": -5.62, "segregation_energy_eV": {"r2SCAN": -0.013, "PBEsol": -0.013, "RPBE": -0.013}}, "sites": [{"height_ang": -1.11, "segregation_energy_eV": {"r2SCAN": 0.158, "PBEsol": 0.14, "RPBE": 0.146}, "r2SCAN": {"without_the_guest": {"neighbours_ang": "1 Si at 2.566, 1 Mo at 2.573, 1 Si at 2.577, 2 Mo at 2.596, 1 Si at 2.603, 1 Mo at 2.606, 2 Si at 2.627, 1 Mo at 2.630", "bader_charge_e": -0.08}, "neighbours_ang": "2 Mo at 2.662, 1 Si at 2.663, 1 Mo at 2.666, 1 Mo at 2.675, 1 Si at 2.679, 1 Si at 2.686, 2 Si at 2.700, 1 Mo at 2.707, 1 Si at 3.173, 1 Si at 3.178, 1 Si at 3.187, 1 Si at 3.215", "move_off_the_site_ang": 0.02, "bader_charge_e": 0.24, "segregation_on_the_coarser_mesh_eV": 0.151}}, {"height_ang": -3.36, "segregation_energy_eV": {"r2SCAN": 0.067, "PBEsol": 0.059, "RPBE": 0.06}, "r2SCAN": {"without_the_guest": {"neighbours_ang": "1 Si at 2.572, 2 Mo at 2.595, 1 Mo at 2.601, 1 Si at 2.603, 1 Mo at 2.607, 1 Mo at 2.623, 1 Si at 2.624, 1 Si at 2.629, 1 Si at 2.635", "bader_charge_e": -0.08}, "neighbours_ang": "1 Mo at 2.650, 1 Si at 2.666, 1 Si at 2.686, 2 Mo at 2.689, 2 Si at 2.694, 2 Mo at 2.696, 1 Si at 2.698, 1 Si at 3.195, 2 Si at 3.207, 1 Si at 3.212", "move_off_the_site_ang": 0.05, "bader_charge_e": 0.23, "segregation_on_the_coarser_mesh_eV": 0.062}}, {"height_ang": -5.62, "segregation_energy_eV": {"r2SCAN": -0.013, "PBEsol": -0.013, "RPBE": -0.013}, "r2SCAN": {"without_the_guest": {"neighbours_ang": "1 Si at 2.570, 3 Mo at 2.602, 1 Mo at 2.612, 1 Mo at 2.624, 4 Si at 2.630", "bader_charge_e": -0.07}, "neighbours_ang": "1 Mo at 2.651, 1 Si at 2.663, 2 Mo at 2.688, 2 Si at 2.692, 1 Si at 2.698, 1 Mo at 2.700, 1 Si at 2.703, 1 Mo at 2.711, 4 Si at 3.210", "move_off_the_site_ang": 0.05, "bader_charge_e": 0.25, "segregation_on_the_coarser_mesh_eV": -0.017}}, {"height_ang": -10.15, "segregation_energy_eV": {"r2SCAN": -0.001}, "r2SCAN": {"without_the_guest": {"neighbours_ang": "1 Si at 2.575, 4 Mo at 2.605, 1 Mo at 2.622, 4 Si at 2.628", "bader_charge_e": -0.08}, "neighbours_ang": "1 Mo at 2.649, 1 Si at 2.667, 2 Mo at 2.689, 2 Si at 2.690, 2 Si at 2.701, 2 Mo at 2.703, 4 Si at 3.210", "move_off_the_site_ang": 0.04, "bader_charge_e": 0.24, "segregation_on_the_coarser_mesh_eV": -0.002}}, {"height_ang": -12.41, "role": "the reference", "stands_at_eV": 0.0, "r2SCAN": {"without_the_guest": {"neighbours_ang": "1 Si at 2.575, 4 Mo at 2.605, 1 Mo at 2.622, 4 Si at 2.628", "bader_charge_e": -0.08}, "neighbours_ang": "1 Mo at 2.649, 1 Si at 2.667, 2 Mo at 2.689, 2 Si at 2.690, 2 Si at 2.701, 2 Mo at 2.702, 4 Si at 3.210", "move_off_the_site_ang": 0.04, "bader_charge_e": 0.24}}], "relaxation_volume_at_the_reference_from_the_cell's_pressure_r2SCAN_ang3": 9.4, "clean_fault_r2SCAN": {"energy_mJ_per_m2": 323, "expansion_along_the_normal_ang": -0.08, "volume_for_each_site_ang3": 13.32}, "perfect_crystal_r2SCAN": {"space_group": "I4/mmm (139)", "unstrained_cell_to_which_the_indices_refer": {"a_ang": 3.202, "b_ang": 3.202, "c_ang": 7.818, "alpha": 90.0, "beta": 90.0, "gamma": 90.0}, "bulk_modulus_at_fixed_shape_and_sites_GPa": 222}, "structures_r2SCAN": {"about": "The atoms are those nearest the guest, in Å from it, with z along the fault's normal.", "cell_ang": [[9.035, 0.0, 0.0], [4.496, 7.837, 0.0], [-2.259, 0.0, 24.824]], "at_a_height_of_-1.11_ang": ["Sn 0.000 0.000 0.000", "Mo 2.292 1.350 0.010", "Si 2.303 -1.337 0.009", "Mo -0.033 1.365 2.287", "Mo -0.012 -2.666 0.018", "Mo -1.191 -0.662 -2.302", "Si -0.039 -1.336 2.322", "Si 1.150 0.688 -2.327", "Si -2.359 -1.312 -0.007", "Si -0.060 2.701 0.027", "Mo -2.345 1.353 0.010", "Si 2.253 0.017 2.234", "Si 1.089 -1.960 -2.252", "Si -2.271 0.018 2.235", "Si -1.184 1.967 -2.251", "Mo 3.362 -0.645 -2.253", "Mo 2.248 -2.595 2.246", "Si 2.213 2.641 2.242", "Mo -2.282 -2.590 2.232", "Mo 1.089 3.277 -2.237", "Si -1.134 -3.255 -2.253", "Si -3.411 0.672 -2.259", "Si -2.308 2.641 2.247", "Si 3.351 1.971 -2.254", "Si 4.499 0.030 0.012", "Si 2.237 -3.914 0.012", "Si 2.254 3.917 0.012", "Si -0.047 0.002 -4.534", "Si -3.432 -1.958 -2.271", "Mo 1.105 -0.632 4.488"], "at_the_reference": ["Sn 0.000 0.000 0.000", "Mo 2.292 1.328 0.000", "Si -2.308 -1.337 0.000", "Mo -0.020 -2.689 0.000", "Mo -2.342 1.320 0.000", "Si -0.022 2.690 0.001", "Si 2.322 -1.358 0.000", "Si 1.149 0.666 2.352", "Si 1.149 0.665 -2.352", "Mo -1.184 -0.686 -2.330", "Mo -1.184 -0.685 2.331", "Si -1.178 1.935 -2.274", "Si -1.178 1.935 2.274", "Si 1.092 -1.984 2.274", "Si 1.092 -1.985 -2.274", "Mo 1.094 3.252 -2.277", "Mo 1.094 3.253 2.278", "Mo 3.366 -0.669 2.278", "Mo 3.366 -0.670 -2.277", "Si -1.135 -3.277 2.278", "Si -3.407 0.646 -2.278", "Si -1.135 -3.277 -2.278", "Si -3.407 0.646 2.278", "Si 2.227 3.888 0.000", "Si 4.481 -0.003 0.000", "Si 3.357 1.944 -2.270", "Si 3.356 1.944 2.271", "Si -0.043 -0.026 -4.556", "Si -0.043 -0.025 4.557", "Si -3.423 -1.982 2.286"]}, "run_times": ["r²SCAN relaxation of the perfect crystal, in the DFT code (3 atoms): 56 s on 8 vCPUs (AMD EPYC).", "a search of a boundary's structures on the learned potential PET-MAD (33 atoms): 34 s on 16 vCPUs (Intel Xeon).", "r²SCAN relaxation of a fault, with single points of it and of the perfect crystal, in the DFT code (33 atoms): 749 s on 16 vCPUs (AMD EPYC).", "a search of a guest's sites and forms on the learned potential PET-MAD (132 atoms): 39 s on 16 vCPUs (AMD EPYC).", "r²SCAN runs of the wide cell without a guest, in the DFT code, 2 runs (132 atoms): 124 to 306 s each on 16 vCPUs (AMD EPYC).", "r²SCAN relaxation and single point of a guest at one site, in the DFT code, 5 runs (132 atoms): 677 to 1,581 s each on 16 vCPUs (AMD EPYC, Intel Xeon, Intel Xeon 6975P-C).", "PBEsol search for the perfect crystal's volume, in the DFT code (3 atoms): 12 s on 8 vCPUs (AMD EPYC).", "PBEsol single points on r²SCAN's structures, in the DFT code, 4 runs (132 atoms): 321 to 418 s each on 16 vCPUs (AMD EPYC, Intel Xeon, Intel Xeon 6975P-C).", "RPBE search for the perfect crystal's volume, in the DFT code (3 atoms): 15 s on 8 vCPUs (AMD EPYC).", "RPBE single points on r²SCAN's structures, in the DFT code, 4 runs (132 atoms): 391 to 580 s each on 16 vCPUs (Intel Xeon, Intel Xeon 6975P-C)."]}